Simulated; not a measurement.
{"property": "segregation of a dopant, solute or vacancy to a planar fault", "host": "GaN", "host_structure": "wurtzite", "fault": "extrinsic stacking fault on (0 0 0 1)", "guest": "Sb on a site of N, neutral", "series": ["Guests on sites of N at the extrinsic stacking fault on (0 0 0 1) in wurtzite GaN"], "definition": "A segregation energy is that of the cell with the guest at a site, less that with it at the reference, 13.9 Å from the fault's middle. A negative one means that the fault binds the guest. The record is for this charge alone, which needn't be the stable one.", "method": "r²SCAN, with plane waves and PAW, in a fixed periodic cell of 264 sites, in which the faults lie 29 Å apart and the guest 11.0 Å from its images. The learned potential PET-MAD, which knows no charge, relaxed 24 starts, with the guest or its neighbours pushed off each site. r²SCAN relaxed every atom, from each ideal site, shaken and without symmetry. The plane waves faded out smoothly about a cutoff of 510 eV, with Gaussian smearing of 0.01 eV, and energies are taken to zero width. The k-mesh was 2×2×1, shifted off Γ. The DFT code's search for lower electronic states ran on each final structure, and included magnetic ones. HSE06 and PBEsol repeated the main sites as single points on r²SCAN's structures, at 480 and 480 eV. The structures were scaled by 1.000 for PBEsol, which brings the pure host to that functional's own volume. There is no spin–orbit coupling, and no vibration or temperature. Neighbours are listed out to 2.37 Å, or to 1.22 times the nearest one's distance if that is more.", "known_errors": "No segregation energy has been checked against a measurement. Wider or longer cells moved ten guests' energies by 0.003 eV (3%) on average, and at most by 0.019. A search with about three times the starts, and harder shakes, changed one of 32 cases drawn at random by over 0.01 eV: an interstitial H, by 0.08. None of those guests had a lone pair.", "segregation_energy_on_the_site_nearest_the_fault's_middle_eV": {"r2SCAN": -0.109, "HSE06": -0.133, "PBEsol": -0.08}, "agreement": "The methods agree on the sign. They span 0.053, or 49% of their mean size.", "lowest_site_near_the_fault": {"height_ang": -1.62, "segregation_energy_eV": {"r2SCAN": -0.139, "HSE06": -0.166, "PBEsol": -0.109}}, "sites": [{"height_ang": 0.98, "segregation_energy_eV": {"r2SCAN": -0.109, "HSE06": -0.133, "PBEsol": -0.08}, "r2SCAN": {"without_the_guest": {"stacking": "cubic", "neighbours_ang": "3 Ga at 1.947, 1 Ga at 1.953", "bader_charge_e": -1.66}, "neighbours_ang": "3 Ga at 2.364, 1 Ga at 2.374", "move_off_the_site_ang": 0.01, "bader_charge_e": -0.67, "gap_on_a_mesh_that_misses_the_band_edges_eV": 2.22}}, {"height_ang": -1.62, "segregation_energy_eV": {"r2SCAN": -0.139, "HSE06": -0.166, "PBEsol": -0.109}, "r2SCAN": {"without_the_guest": {"stacking": "cubic", "neighbours_ang": "3 Ga at 1.947, 1 Ga at 1.954", "bader_charge_e": -1.66}, "neighbours_ang": "3 Ga at 2.365, 1 Ga at 2.382", "move_off_the_site_ang": 0.03, "bader_charge_e": -0.67, "gap_on_a_mesh_that_misses_the_band_edges_eV": 2.15}}, {"height_ang": 3.57, "segregation_energy_eV": {"r2SCAN": -0.036}, "r2SCAN": {"without_the_guest": {"stacking": "cubic", "neighbours_ang": "3 Ga at 1.948, 1 Ga at 1.953", "bader_charge_e": -1.66}, "neighbours_ang": "4 Ga at 2.368", "move_off_the_site_ang": 0.05, "bader_charge_e": -0.69, "gap_on_a_mesh_that_misses_the_band_edges_eV": 2.26}}, {"height_ang": -4.21, "segregation_energy_eV": {"r2SCAN": -0.086}, "r2SCAN": {"without_the_guest": {"stacking": "hexagonal", "neighbours_ang": "3 Ga at 1.946, 1 Ga at 1.952", "bader_charge_e": -1.66}, "neighbours_ang": "3 Ga at 2.366, 1 Ga at 2.386", "move_off_the_site_ang": 0.02, "bader_charge_e": -0.68, "gap_on_a_mesh_that_misses_the_band_edges_eV": 2.1}}, {"height_ang": -11.99, "segregation_energy_eV": {"r2SCAN": 0.0}, "r2SCAN": {"without_the_guest": {"stacking": "hexagonal", "neighbours_ang": "4 Ga at 1.948", "bader_charge_e": -1.67}, "neighbours_ang": "3 Ga at 2.370, 1 Ga at 2.381", "move_off_the_site_ang": 0.06, "bader_charge_e": -0.71, "gap_on_a_mesh_that_misses_the_band_edges_eV": 2.16}}, {"height_ang": 13.94, "role": "the reference", "stands_at_eV": 0.0, "r2SCAN": {"without_the_guest": {"stacking": "hexagonal", "neighbours_ang": "4 Ga at 1.948", "bader_charge_e": -1.67}, "neighbours_ang": "3 Ga at 2.370, 1 Ga at 2.381", "move_off_the_site_ang": 0.06, "bader_charge_e": -0.71, "gap_on_a_mesh_that_misses_the_band_edges_eV": 2.2}}], "change_in_the_fault's_energy_for_each_percent_of_those_sites_mJ_per_m2": {"about": "It's an estimate for dilute guests spread at random, with no segregation. One part sums the energies on the 4 atomic planes of N nearest the fault, and is uncertain by about 0.4, from the reference alone. The other is from the fault's own stress, as each per cent changes the lattice by +0.358%, taken as alike along all axes.", "r2SCAN": -4.7, "its_parts": {"from_the_sites": -6.8, "from_the_lattice": 2.1}}, "relaxation_volume_at_the_reference_from_the_cell's_pressure_r2SCAN_ang3": 24.5, "clean_fault_r2SCAN": {"energy_mJ_per_m2": 78.7, "expansion_along_the_normal_ang": 0.013, "volume_for_each_site_ang3": 11.38}, "perfect_crystal_r2SCAN": {"space_group": "P6_3mc (186)", "unstrained_cell_to_which_the_indices_refer": {"a_ang": 3.184, "b_ang": 3.184, "c_ang": 5.184, "alpha": 90.0, "beta": 90.0, "gamma": 120.0}, "bulk_modulus_at_fixed_shape_and_sites_GPa": 197, "unstrained_gap_eV": 2.37}, "structures_r2SCAN": {"about": "The atoms are those nearest the guest, in Å from it, with z along the fault's normal.", "cell_ang": [[9.551, -5.514, 0.0], [0.0, 11.029, 0.0], [0.0, 0.0, 28.526]], "at_a_height_of_0.98_ang": ["Sb 0.000 0.000 0.000", "Ga 1.925 1.111 0.807", "Ga 0.000 -2.222 0.807", "Ga -1.925 1.111 0.807", "Ga 0.000 0.000 -2.374", "N 1.662 2.861 0.017", "N 3.309 0.009 0.017", "N -1.647 -2.870 0.017", "N 1.647 -2.870 0.017", "N -3.309 0.009 0.017", "N -1.662 2.861 0.017", "N -1.657 -0.957 -2.709", "N 0.000 1.914 -2.709", "N 1.657 -0.957 -2.710", "N 1.663 0.960 2.734", "N 0.000 -1.921 2.734", "N -1.663 0.960 2.734"], "at_the_reference": ["Sb 0.000 0.000 0.000", "Ga -1.915 1.105 0.851", "Ga 0.000 -2.212 0.852", "Ga 1.915 1.106 0.852", "Ga 0.000 0.000 -2.381", "Ga 0.000 0.000 3.263", "N 1.662 0.960 -2.680", "N -1.663 0.960 -2.680", "N -0.001 -1.920 -2.680", "N 1.668 2.855 0.059", "N 3.306 0.017 0.059", "N 1.638 -2.872 0.059", "N -1.669 2.855 0.059", "N -1.639 -2.872 0.059", "N -3.307 0.017 0.059", "N -1.658 0.957 2.769", "N 0.000 -1.914 2.769", "N 1.657 0.957 2.769"]}, "run_times": ["r²SCAN relaxation of the perfect crystal, in the DFT code (4 atoms): 12 s on 8 vCPUs (AMD EPYC).", "r²SCAN relaxation of a fault, with single points of it and of the perfect crystal, in the DFT code (22 atoms): 70 s on 16 vCPUs (AMD EPYC).", "a search of a guest's sites and forms on the learned potential PET-MAD (264 atoms): 408 s on 16 vCPUs (AMD EPYC).", "r²SCAN runs of the wide cell without a guest, in the DFT code, 2 runs (264 atoms): 67 to 280 s each on 16 vCPUs (AMD EPYC, Intel Xeon).", "r²SCAN relaxation and single point of a guest at one site, in the DFT code, 6 runs (264 atoms): 452 to 1,257 s each on 16 vCPUs (AMD EPYC, Intel Xeon).", "HSE06 single points on r²SCAN's structures, in the DFT code (264 atoms): 3,917 s on 32 vCPUs (Intel Xeon).", "PBEsol search for the perfect crystal's volume, in the DFT code (4 atoms): 4 s on 8 vCPUs (AMD EPYC).", "PBEsol single points on r²SCAN's structures, in the DFT code, 3 runs (264 atoms): 320 to 517 s each on 16 vCPUs (AMD EPYC 9755, Intel Xeon 6975P-C)."]}